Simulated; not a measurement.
{"formula": "La4Zr3O12", "space_group": "P1", "property": "Raman spectrum", "method": {"name": "harmonic modes at Γ, from force constants, Born charges and Raman tensors by perturbation theory in r²SCAN, with Placzek's formula for a powder's areas at 532 nm and 300 K, off resonance", "program": "The DFT code, with our own scripts for the modes, their symmetries and their areas", "known_error": "In our tests on 40 insulators, half of 110 measured Raman lines were met within 1.4%, and nine in ten within 7%; the line of largest area was the one that is measured strongest in 8 of 10 crystals (whose spectra we took from memory), and no efficiency was set against a measured one."}, "notes": ["Strongest means of largest area. Widths aren't calculated, and a narrow line may stand taller.", "Only a few kinds of bond are examined in naming a mode's motion, so it may also stretch others.", "Stability away from Γ wasn't calculated.", "The remaining notes are on the crystal's structure and ground state.", "The gap in r²SCAN is typically 20 to 30% too narrow, by our tests."], "structure": {"cell": {"a": 6.622, "b": 6.635, "c": 6.638, "alpha": 98.03, "beta": 98.81, "gamma": 100.44}, "sites": [["La", "1a", 0, 0, 0], ["La", "1a", 0.0981, 0.2662, 0.5671], ["La", "1a", 0.4024, 0.788, 0.7201], ["La", "1a", 0.5629, 0.0938, 0.2636], ["Zr", "1a", 0.3245, 0.5352, 0.1561], ["Zr", "1a", 0.7177, 0.4068, 0.8758], ["Zr", "1a", 0.8445, 0.7008, 0.4631], ["O", "1a", 0.023, 0.3791, 0.9584], ["O", "1a", 0.1016, 0.9446, 0.6737], ["O", "1a", 0.1052, 0.5824, 0.4159], ["O", "1a", 0.275, 0.2513, 0.2676], ["O", "1a", 0.2855, 0.81, 0.0546], ["O", "1a", 0.3974, 0.4544, 0.8392], ["O", "1a", 0.5244, 0.7588, 0.4076], ["O", "1a", 0.6384, 0.0971, 0.9184], ["O", "1a", 0.663, 0.4872, 0.1846], ["O", "1a", 0.7522, 0.3183, 0.5696], ["O", "1a", 0.7701, 0.6994, 0.7692], ["O", "1a", 0.8801, 0.9529, 0.3097]], "relaxed_in": "r²SCAN", "starting_structure": "a guess, made by putting other elements into another crystal's structure, and relaxing or resizing it with learned potentials"}, "values": {"lines_allowed_by_symmetry": 54, "strongest_line_cm-1": 68, "strongest_line_percent_of_area": 12, "strongest_line_efficiency_1e-9_per_cm_per_sr": 100, "total_efficiency_1e-9_per_cm_per_sr": 860, "lines": [{"frequency_cm-1": 68, "symmetry": "A", "area_percent_of_strongest": 100, "kinetic_energy_and_motion": "O 40%, Zr 32%, La 28%"}, {"frequency_cm-1": 88, "symmetry": "A", "area_percent_of_strongest": 53, "kinetic_energy_and_motion": "Zr 55%, La 33%"}, {"frequency_cm-1": 101, "symmetry": "A", "area_percent_of_strongest": 7, "kinetic_energy_and_motion": "La 87%"}, {"frequency_cm-1": 115, "symmetry": "A", "area_percent_of_strongest": 18, "kinetic_energy_and_motion": "La 74%, Zr 21%"}, {"frequency_cm-1": 118, "symmetry": "A", "area_percent_of_strongest": 10, "kinetic_energy_and_motion": "La 81%"}, {"frequency_cm-1": 124, "symmetry": "A", "area_percent_of_strongest": 6, "kinetic_energy_and_motion": "La 80%, Zr 15%"}, {"frequency_cm-1": 132, "symmetry": "A", "area_percent_of_strongest": 11, "kinetic_energy_and_motion": "La 73%"}, {"frequency_cm-1": 139, "symmetry": "A", "area_percent_of_strongest": 6, "kinetic_energy_and_motion": "La 54%, Zr 25%, O 21%"}, {"frequency_cm-1": 151, "symmetry": "A", "area_percent_of_strongest": 12, "kinetic_energy_and_motion": "La 67%, Zr 19%"}, {"frequency_cm-1": 161, "symmetry": "A", "area_percent_of_strongest": 18, "kinetic_energy_and_motion": "La 63%, Zr 25%"}, {"frequency_cm-1": 165, "symmetry": "A", "area_percent_of_strongest": 4, "kinetic_energy_and_motion": "La 54%, Zr 30%, O 16%"}, {"frequency_cm-1": 174, "symmetry": "A", "area_percent_of_strongest": 2, "kinetic_energy_and_motion": "La 56%, Zr 26%, O 18%"}, {"frequency_cm-1": 183, "symmetry": "A", "area_percent_of_strongest": 8, "kinetic_energy_and_motion": "La 51%, Zr 36%"}, {"frequency_cm-1": 187, "symmetry": "A", "area_percent_of_strongest": 3, "kinetic_energy_and_motion": "Zr 64%, La 20%, O 15%"}, {"frequency_cm-1": 192, "symmetry": "A", "area_percent_of_strongest": 10, "kinetic_energy_and_motion": "O 51%, La 36%"}, {"frequency_cm-1": 201, "symmetry": "A", "area_percent_of_strongest": 10, "kinetic_energy_and_motion": "O 43%, Zr 31%, La 26%"}, {"frequency_cm-1": 217, "symmetry": "A", "area_percent_of_strongest": 22, "kinetic_energy_and_motion": "O 68%, Zr 19%"}, {"frequency_cm-1": 221, "symmetry": "A", "area_percent_of_strongest": 7, "kinetic_energy_and_motion": "O 41%, Zr 35%, La 24%"}, {"frequency_cm-1": 232, "symmetry": "A", "area_percent_of_strongest": 8, "kinetic_energy_and_motion": "O 48%, Zr 35%, La 17%"}, {"frequency_cm-1": 235, "symmetry": "A", "area_percent_of_strongest": 17, "kinetic_energy_and_motion": "O 56%, Zr 30%"}, {"frequency_cm-1": 249, "symmetry": "A", "area_percent_of_strongest": 10, "kinetic_energy_and_motion": "O 59%, La 21%, Zr 20%"}, {"frequency_cm-1": 256, "symmetry": "A", "area_percent_of_strongest": 17, "kinetic_energy_and_motion": "O 70%, Zr 23%"}, {"frequency_cm-1": 267, "symmetry": "A", "area_percent_of_strongest": 16, "kinetic_energy_and_motion": "O 67%, Zr 26%"}, {"frequency_cm-1": 270, "symmetry": "A", "area_percent_of_strongest": 11, "kinetic_energy_and_motion": "O 78%"}, {"frequency_cm-1": 287, "symmetry": "A", "area_percent_of_strongest": 20, "kinetic_energy_and_motion": "O 89%"}, {"frequency_cm-1": 291, "symmetry": "A", "area_percent_of_strongest": 18, "kinetic_energy_and_motion": "O 75%, Zr 20%"}, {"frequency_cm-1": 297, "symmetry": "A", "area_percent_of_strongest": 12, "kinetic_energy_and_motion": "O 88%"}, {"frequency_cm-1": 300, "symmetry": "A", "area_percent_of_strongest": 16, "kinetic_energy_and_motion": "O 91%"}, {"frequency_cm-1": 309, "symmetry": "A", "area_percent_of_strongest": 15, "kinetic_energy_and_motion": "O 88%"}, {"frequency_cm-1": 318, "symmetry": "A", "area_percent_of_strongest": 10, "kinetic_energy_and_motion": "O 86%"}, {"frequency_cm-1": 328, "symmetry": "A", "area_percent_of_strongest": 14, "kinetic_energy_and_motion": "O 84%; stretches Zr–O"}, {"frequency_cm-1": 332, "symmetry": "A", "area_percent_of_strongest": 12, "kinetic_energy_and_motion": "O 82%, Zr 16%"}, {"frequency_cm-1": 341, "symmetry": "A", "area_percent_of_strongest": 13, "kinetic_energy_and_motion": "O 75%, Zr 24%"}, {"frequency_cm-1": 348, "symmetry": "A", "area_percent_of_strongest": 33, "kinetic_energy_and_motion": "O 89%"}, {"frequency_cm-1": 353, "symmetry": "A", "area_percent_of_strongest": 42, "kinetic_energy_and_motion": "O 90%"}, {"frequency_cm-1": 357, "symmetry": "A", "area_percent_of_strongest": 19, "kinetic_energy_and_motion": "O 87%"}, {"frequency_cm-1": 366, "symmetry": "A", "area_percent_of_strongest": 41, "kinetic_energy_and_motion": "O 89%"}, {"frequency_cm-1": 382, "symmetry": "A", "area_percent_of_strongest": 22, "kinetic_energy_and_motion": "O 91%; stretches Zr–O"}, {"frequency_cm-1": 385, "symmetry": "A", "area_percent_of_strongest": 8, "kinetic_energy_and_motion": "O 95%"}, {"frequency_cm-1": 401, "symmetry": "A", "area_percent_of_strongest": 20, "kinetic_energy_and_motion": "O 94%"}, {"frequency_cm-1": 428, "symmetry": "A", "area_percent_of_strongest": 19, "kinetic_energy_and_motion": "O 98%"}, {"frequency_cm-1": 431, "symmetry": "A", "area_percent_of_strongest": 19, "kinetic_energy_and_motion": "O 96%; stretches Zr–O"}, {"frequency_cm-1": 444, "symmetry": "A", "area_percent_of_strongest": 16, "kinetic_energy_and_motion": "O 94%; stretches Zr–O"}, {"frequency_cm-1": 459, "symmetry": "A", "area_percent_of_strongest": 20, "kinetic_energy_and_motion": "O 99%; stretches Zr–O"}, {"frequency_cm-1": 471, "symmetry": "A", "area_percent_of_strongest": 9, "kinetic_energy_and_motion": "O 99%; stretches Zr–O"}, {"frequency_cm-1": 476, "symmetry": "A", "area_percent_of_strongest": 3, "kinetic_energy_and_motion": "O 99%; stretches Zr–O"}, {"frequency_cm-1": 501, "symmetry": "A", "area_percent_of_strongest": 6, "kinetic_energy_and_motion": "O 99%; stretches Zr–O"}, {"frequency_cm-1": 516, "symmetry": "A", "area_percent_of_strongest": 1, "kinetic_energy_and_motion": "O 98%; stretches Zr–O"}, {"frequency_cm-1": 537, "symmetry": "A", "area_percent_of_strongest": 4, "kinetic_energy_and_motion": "O 97%"}, {"frequency_cm-1": 542, "symmetry": "A", "area_percent_of_strongest": 5, "kinetic_energy_and_motion": "O 97%"}, {"frequency_cm-1": 556, "symmetry": "A", "area_percent_of_strongest": 10, "kinetic_energy_and_motion": "O 98%"}, {"frequency_cm-1": 614, "symmetry": "A", "area_percent_of_strongest": 10, "kinetic_energy_and_motion": "O 98%; stretches Zr–O"}, {"frequency_cm-1": 635, "symmetry": "A", "area_percent_of_strongest": 5, "kinetic_energy_and_motion": "O 98%; stretches Zr–O"}, {"frequency_cm-1": 681, "symmetry": "A", "area_percent_of_strongest": 7, "kinetic_energy_and_motion": "O 99%; stretches Zr–O"}], "optical_modes_by_where_symmetry_allows_them": {"Raman and infrared": "54A"}, "mean_electronic_permittivity": 4.44}, "ground_state": {"method": "r²SCAN", "program": "dft", "energy_above_hull_meV_per_atom": 65, "magnetic_order": "none"}, "notes_on_the_results": {"notes": ["In the vibration at 68 cm⁻¹, with the largest move of an atom taken as 0.1 Å, the first-order changes of length include −0.02 to +0.04 Å for Zr–O (2.06 to 2.44 Å long, and changing most at 2.44) and −0.02 to +0.01 Å for La–O (2.33 to 2.75 Å long, and changing most at 2.37).", "For the three strongest lines, the sites with at least 15% of the kinetic energy are: O10 (28%), Zr3 (21%) and La4 (16%) in the A line at 68 cm⁻¹; Zr1 (43%) and La3 (16%) in the A line at 88 cm⁻¹; O12 (21%) and O2 (17%) in the A line at 353 cm⁻¹. An element's sites are numbered in the structure's order.", "Polar modes are given at their transverse frequencies, with only the Raman area that is scattered within about 15 cm⁻¹ of those. Their longitudinal and oblique waves scatter at other frequencies, up to 688 cm⁻¹, and are left out of the lines, the total and the shares.", "The remaining notes are on the crystal's structure and ground state.", "Another structure of this formula, one built by analogy with a form of Y₄Zr₃O₁₂, in space group P-1, lies 24 meV per atom below the crystal."]}, "run_times": {"this_property": ["r²SCAN DFPT Γ-point phonons, permittivity and Born charges with their ground state (19 atoms, 36 k-points, further k-points of its own for the field's response): 81 s on 16 vCPUs (AMD EPYC).", "r²SCAN DFPT Raman tensors and χ⁽²⁾ with their ground state (19 atoms, 3×3×3 k-mesh, further k-points of its own for the field's response): 75 s on 16 vCPUs (AMD EPYC).", "Together these used 42 vCPU-minutes."]}}